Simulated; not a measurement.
{"what": "One Ar atom of 35 eV hits a monolayer of MoS₂, along the normal, as an ion from a plasma would", "aimed_at": "a point 0.1 Å from the middle of the widest gap between the top atoms", "series": "Other records change one of the energy, the projectile, the angle, the aim and the surface.", "method": "Born–Oppenheimer dynamics on r²SCAN forces from plane-wave PAW DFT in VASP, at a cutoff of 400 eV, with the PAW files S_GW, Mo_sv_GW and Ar_GW, the Γ point, Gaussian smearing of 0.08 eV and no dipole correction. Our script moved the atoms by velocity Verlet, with a varying time step. The slab was relaxed in r²SCAN, to forces of 0.01 eV/Å, and starts at rest, with no thermal or zero-point motion. The Ar arrives as a neutral atom with 35 eV far from the surface, and stands for an ion that has been neutralised on its way in. Atoms over 7.1 Å to the side of the first contact have a weak friction, which takes up what would have spread sideways, unless the projectile has touched them or they're off their sites. Spin-polarised states are tried as atoms come loose. They're also tried every 70 steps while a bond is broken. If a trial's state is lower, and the atom or group that gains the moment is loose, that gets the difference back as motion, having been pulled back by too high a state. Otherwise the difference is lost. Whatever comes clear of the slab is taken out of the cell, and its energy is corrected for the rest of its way by calculating it and the slab apart. The run ends 60 fs after the last atom had 1 eV or was on its way out, or at a limit of time or steps. It goes on for up to 510 fs after the hardest collision while a halogen, or a projectile heavier than He, is driven in and most of the energy is potential, since it may then rebound. If a bond has changed, or the slab has gained or lost an atom, it's then relaxed with its back held, which is a sudden quench.", "surface": "The sheet has the bulk crystal's lattice, and hangs free. For this impact it was repeated sideways, to 2.25 times the area. The cell is Mo₃₆S₇₂, over 314 Å², and 3.1 Å thick.", "known_errors": "This is one trajectory, and no yield or mean. The first collision changes smoothly with the aim and the energy, but what leaves and what damage stays can change wholly with a shift of a few tenths of an Å, as a real surface's vibrations would bring. The surface is undamaged, where one under a plasma is soon disordered. The electrons stay in their ground state, so an ion's neutralisation energy and any heating of the electrons are left out. Along the part of its path that lies no more than 1 Å outside the slab, Lindhard and Scharff's formula puts the projectile's loss to them at 1.8 eV (5% of its energy), which is only a rough guide for so slow an atom. The usual cells' sizes and frictions were tested with the learned potential NEP89 and a ZBL repulsion, on 780 impacts of Ar at 25 to 75 eV on 13 surfaces, against cells of about 800 to 1,500 atoms, which for the amorphous ones were wider but no deeper. The projectile's fate was the same in 97%, and the energy that it kept differed by a mean 0.4% of the impact's. Where either cell lost an atom off its top, both lost as many in about 70%. The counts of broken bonds differed by 28% of their mean. The sheet has no substrate, which would stiffen it, and could catch or send back what passes through. This sort of impact hasn't been checked against measurements.", "depths": "Depths count down from the host's top, which is the highest atom of its own elements in the slab at rest, outside any loose molecule, and are negative above that. Bonds are judged by distance.", "first_atoms_near_the_line_of_flight_in_r²SCAN": [{"atom": "S", "depth_Å": 0.0, "off_the_line_by_Å": 1.73, "bonded_to": "3 Mo", "its_shortest_bond_Å": 2.4, "Bader_charge_e": -0.65}, {"atom": "S", "depth_Å": 0.0, "off_the_line_by_Å": 1.87, "bonded_to": "3 Mo", "its_shortest_bond_Å": 2.4, "Bader_charge_e": -0.65}, {"atom": "S", "depth_Å": 0.0, "off_the_line_by_Å": 1.9, "bonded_to": "3 Mo", "its_shortest_bond_Å": 2.4, "Bader_charge_e": -0.65}, {"atom": "Mo", "depth_Å": 1.56, "off_the_line_by_Å": 1.77, "bonded_to": "6 S", "its_shortest_bond_Å": 2.4, "Bader_charge_e": 1.29}], "outcome_in_r²SCAN": "The Ar goes right through the slab, and keeps 9.03 eV (25.8% of its energy). Nothing else leaves within 349 fs. No bond is left broken or new.", "the_trajectory_in_r²SCAN": {"fs": 349, "steps": 124, "its_closest_approaches_Å": {"Mo": 1.98, "S": 1.94}, "what_came_clear": [{"what": "Ar", "through": "the back", "clear_after_fs": 226, "kinetic_energy_far_away_eV": 9.03, "degrees_from_the_normal": 4, "turned_by_degrees": 4, "cost_of_the_rest_of_its_way_when_taken_out_eV": 0.03}], "greatest_kinetic_energy_of_one_of_the_slab's_atoms_eV": {"S": {"in_the_trajectory": 2.13, "from_a_head-on_collision_of_two_free_atoms": 34.58}, "Mo": {"in_the_trajectory": 1.86, "from_a_head-on_collision_of_two_free_atoms": 29.06}}, "where_the_energy_is_at_the_end_eV": {"the_motion_of_all_that_left": 9.03, "the_motion_of_all_that_stayed": 12.7, "potential_energy": 11.06, "taken_up_by_friction": 2.07, "lost_by_the_total's_error": 0.13}, "some_steps": {"columns": ["fs", "the projectile's depth, Å", "its kinetic energy, eV", "its nearest atom, Å", "the slab's kinetic energy, eV", "the potential energy, eV"], "rows": [[1.0, -3.27, 35.02, "S 3.70", 0.0, -0.02], [6.0, -2.62, 34.86, "S 3.14", 0.0, 0.15], [11.0, -1.97, 33.81, "S 2.63", 0.01, 1.21], [16.2, -1.32, 29.96, "S 2.21", 0.15, 4.93], [21.9, -0.68, 21.9, "S 1.96", 1.26, 11.91], [28.8, -0.05, 14.13, "S 2.02", 4.67, 16.26], [37.4, 0.59, 9.25, "Mo 2.10", 5.56, 20.24], [70.7, 1.88, 0.64, "Mo 2.35", 10.7, 23.75], [159.7, 3.39, 3.09, "S 2.29", 6.11, 25.62], [198.0, 5.36, 8.58, "S 3.08", 11.14, 14.77], [217.9, 6.65, 9.06, "S 3.77", 10.76, 14.53], [259.9, null, null, null, 10.57, 14.28], [345.0, null, null, null, 13.21, 10.65]]}}, "the_hardest_collision": {"about": "The step with the greatest force on the projectile, before anything had left. Its potential energy counts from the slab at rest and the projectile far away, and is a single point in each method on r²SCAN's structures.", "fs": 21.9, "depth_Å": -0.68, "nearest_atom": "S", "distance_Å": 1.96, "r²SCAN_force_eV_per_Å": 14.7, "the_projectile's_kinetic_energy_eV": 21.9, "potential_energy_eV": {"r²SCAN": 11.91, "r²SCAN+rVV10": 11.72, "PBEsol": 10.79, "RPBE": 12.24}, "the_methods'_spread": "1.45 eV, which is 4% of the impact's energy"}, "starting_structure": {"about": "36 atoms at and beneath the first contact, relaxed in r²SCAN. All places are in Cartesian Å, with x and y from the aim, and z from the host's top. The line of flight crosses x = y = 0 at z = -1.56.", "cell": [[-19.039, 0.0, 0.0], [-9.52, -16.488, 0.0], [0.0, 0.0, 17.1]], "r²SCAN_gap_on_these_k-points_eV": 1.78, "atoms": ["S 1.49 0.88 0.00", "S -0.09 -1.87 0.00", "S -1.68 0.88 0.00", "S 3.08 -1.87 0.00", "S -0.09 3.63 0.00", "S -3.27 -1.87 0.00", "S 4.67 0.88 0.00", "S 3.08 3.63 0.00", "S 1.49 -4.61 0.00", "S -3.27 3.63 0.00", "S -1.68 -4.61 0.00", "S -4.85 0.88 0.00", "Mo 1.49 -0.95 -1.56", "Mo -0.09 1.80 -1.56", "Mo -1.68 -0.95 -1.56", "Mo 3.08 1.80 -1.56", "Mo -0.09 -3.70 -1.56", "Mo -3.27 1.80 -1.56", "Mo 4.67 -0.95 -1.56", "Mo 1.49 4.55 -1.56", "Mo 3.08 -3.70 -1.56", "Mo -1.68 4.55 -1.56", "Mo -3.27 -3.70 -1.56", "Mo -4.85 -0.95 -1.56", "S 1.49 0.88 -3.11", "S -0.09 -1.87 -3.11", "S -1.68 0.88 -3.11", "S 3.08 -1.87 -3.11", "S -0.09 3.63 -3.11", "S -3.27 -1.87 -3.11", "S 4.67 0.88 -3.11", "S 3.08 3.63 -3.11", "S 1.49 -4.61 -3.11", "S -3.27 3.63 -3.11", "S -1.68 -4.61 -3.11", "S -4.85 0.88 -3.11"]}, "run_times": ["r²SCAN relaxation in VASP (108 atoms): 1,553 s on 32 vCPUs (AMD EPYC).", "single points of a free atom or molecule in VASP, in several spin states (r²SCAN) (1 atoms): 32 s on 16 vCPUs (AMD EPYC).", "a leg of a r²SCAN trajectory in VASP, 3 runs (109 atoms): 5,541 to 7,442 s each on 32 vCPUs (AMD EPYC, Intel Xeon).", "single points in VASP (r²SCAN, r²SCAN+rVV10, PBEsol, RPBE), 2 runs (108 to 109 atoms): 587 to 1,070 s each on 32 vCPUs (Intel Xeon).", "single points of a free atom or molecule in VASP, in several spin states (r²SCAN, r²SCAN+rVV10, PBEsol, RPBE) (1 atoms): 54 s on 16 vCPUs (AMD EPYC).", "r²SCAN single point in VASP, with Bader's charges by critic2 (108 atoms): 309 s on 32 vCPUs (AMD EPYC)."]}